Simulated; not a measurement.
{"formula": "Ti6MnIn2", "space_group": "P-62m", "property": "Bader charges", "method": {"name": "r²SCAN, with Bader's analysis of the density", "program": "our DFT code", "known_error": "In our tests on over 100 crystals, our DFT code's and VASP's mean charges of an element differed by 0.01 e in the median, and by about 0.3 e at most, in perchlorates, where our DFT code's match a calculation with all the electrons."}, "notes": ["A Bader charge is not an oxidation state: in a salt it's usually smaller, and in an alloy it also counts how the atoms share the space.", "Our own script averages the atoms' charges, and gives any maximum of the density on a bond between two like atoms of a non-metal or metalloid to those atoms.", "Electrons between the atoms, as in an electride, count as an atom's unless the density has a maximum there.", "The remaining notes are on the crystal's structure and ground state.", "A non-collinear magnetic order, of which none was calculated, may be lower.", "r²SCAN can give a metal moments that are too large, or that the real one lacks, and can choose the wrong order."], "caution": "The crystal's structure or ground state is in some doubt; see the notes after the results.", "structure": {"cell": {"a": 7.715, "c": 3.139}, "sites": [["Ti", "3f", 0.3573, 0, 0], ["Ti", "3g", 0.7477, 0, 0.5], ["Mn", "1a", 0, 0, 0], ["In", "2d", "1/3", "2/3", 0.5]], "relaxed_in": "r²SCAN", "starting_structure": "a guess, made by putting other elements into a known structure and scaling its cell"}, "values": {"mean_charges_e": {"Ti": 0.87, "Mn": -2.22, "In": -1.49}, "mean_basin_volumes_Å3": {"Ti": 13.8, "Mn": 22.0, "In": 28.4}}, "ground_state": {"method": "r²SCAN", "program": "our DFT code", "energy_above_hull_meV_per_atom": 55, "magnetic_order": "antiferromagnetic"}, "notes_on_the_results": {"notes": ["The remaining notes are on the crystal's structure and ground state.", "In its magnetic order, a distortion strains the crystal by up to 0.3% and shifts atoms by up to 0.02 Å, which is averaged out in the structure that is given."]}, "run_times": {"this_property": ["Our DFT code, r²SCAN single point with Bader charges (18 atoms, 300 k-points, spin-polarised): 1.9 min on 16 vCPUs (AMD EPYC)."]}}